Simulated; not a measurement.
{"material": "P6₃/mmc Pt₂B(0001) on C2/c YNbO₄(010)", "family": "metals on semiconductors and insulators", "design": {"substrate": "YNbO4", "film": "Pt2B", "fit": 1}, "method": "One abrupt interface between two stoichiometric slabs in vacuum, at 0 K, with the film strained to the substrate. Indices are on the axes of each space group's standard setting. Each crystal was relaxed beforehand in r²SCAN+rVV10 in VASP. The learned potential PET-MAD ranked its faces and endings, and with D3 chose the arrangement, and but for magnetic metals and some other magnets set the film's thinning and inner displacements and each slab's far face, which DFT holds as they are. r²SCAN+rVV10 in our DFT code (PAW, 480 eV, dipole correction) relaxed up to 6 Å on each side of the interface, and the same atoms of each slab alone, for up to three pairs of endings. The values are those of the pair with the highest work of separation less the cost of its two cuts, which is the potential's less what the bare slabs gain in DFT. Band edges are those of the unstrained bulk crystals in HSE06, plus any spin–orbit shift from r²SCAN in VASP, lined up by the atoms' potentials in each slab's middle, and followed to the interface along any field there.", "check_against_measurements": {"summary": "The barriers were compared with published measurements on 249 pairs, whatever face was measured and with a pair's two barriers related by its measured gap, and were 0.45 eV off for electrons and 0.53 for holes (root mean square), with the largest misses on wide gaps. Their differences between two substrates under one metal beat predicting none, though for electrons only narrowly without the gaps of over 5 eV, but those between two metals on one substrate didn't: they were 0.44 eV off against 0.38, though 70% of those measured at 0.2 eV or more had the right sign. The works were compared with those of 62 pairs, mostly from liquid drops on ceramics or glass and then raised by 28% (the median by which the solid metals' calculated surface energies exceed their liquids' measured surface tensions), and were 0.76 J/m² too high on average, most of all on nitrides, SiC and diamond, and their differences were worse than predicting none (1.04 against 0.54 J/m²). The dipole is unchecked. Where two metals' barriers were calculated to differ by 0.65 eV or more, the measured difference was typically a third of that, so a ranking of metals is the calculation's, and may not hold in real contacts. The 25 electron barriers that were calculated at 0.6 eV or less, with 1.5 eV or more for holes, were 0.5 eV too low on average. About a fifth of the library was added after this comparison: most of its magnets, ordered alloys and semimetals, every crystal of over 24 atoms, and those with Pr, Nd or a noble gas. Eleven electron barriers with those metals, seven of them Cr's, were then 0.77 eV off, or 0.43 without Cr on BN, which was 2.2 eV too low. Three more were stopped unfinished.", "properties": {"electron barrier": {"bar": "missed, with an error in a change of substrate of 0.63 eV, against a bar of 0.40 and 1.31 for predicting no change", "least_change_taken_as_resolved": "0.65 eV"}, "hole barrier": {"bar": "missed, with an error in a change of substrate of 0.80 eV, against a bar of 0.40 and 1.71 for predicting no change", "least_change_taken_as_resolved": "0.8 eV"}}, "failed": {"a barrier's change between two metals on one substrate": "an error of 0.44 eV, against a bar of 0.40 and 0.38 for predicting no change", "work of separation": "an error in a change of 1.04 J/m², against a bar of 0.45 and 0.54 for predicting no change"}}, "known_limit": "Against measurements of liquid metals on crystals with a gap, this method's works of separation did worse than predicting no change. They are those of ideal, clean faces, and can be many times the measured ones, above all on diamond, SiC and nitrides. Our DFT code often warns that a k-mesh, which is shifted off Γ, lacks the crystal's symmetry. For 107 bulk crystals with that warning, the HSE06 gaps were within 0.1 eV of VASP's. Its effect on the slabs is untested.", "warnings": ["Nothing tests how far the two crystals would react in time, or whether this interface could be grown. Other faces, endings or oxygen contents can give very different values."], "substrate": {"formula": "YNbO4", "space_group": "C2/c", "lattice_lengths_A": [7.042, 10.927, 5.073], "face": "(010)", "cells_in_the_ending": 1, "outer_planes_before_relaxing": "O₂, YNb at 1.0 Å, O₂ at 2.0 Å, O₂ at 2.7 Å", "on_the_relaxed_bare_face": "each element's outermost atom lies at a depth of 0.0 Å for O, 1.0 Å for Y and 1.1 Å for Nb", "hse06_gap_eV": 5.18, "r2scan_rvv10_gap_without_spin_orbit_coupling_eV": 4.1, "spin_orbit_coupling_included": true, "bare_ionisation_energy_eV": 8.47, "bare_electron_affinity_eV": 3.29}, "film": {"formula": "Pt2B", "space_group": "P6_3/mmc", "lattice_lengths_A": [2.923, 2.923, 10.326], "face": "(0001)", "cells_in_the_ending": 1, "outer_planes_before_relaxing": "Pt, B at 1.4 Å, Pt at 2.8 Å", "on_the_relaxed_bare_face": "each element's outermost atom lies at a depth of 0.0 Å for Pt and 1.4 Å for B", "note": "The lattice lengths are the unstrained crystal's, and the bare levels the strained film's.", "bare_work_function_eV": 5.45}, "fit": "11 cells of Pt₂B(0001) on 3 of YNbO₄(010), with [1-100] along [001], in 80.2 Å² and 243 atoms; the film is strained by +3.6% and −4.9% in the plane and +0.7% along its normal", "values": {"electron_barrier_eV": 1.15, "hole_barrier_eV": 4.04, "work_of_separation_J_per_m2": 0.79, "shortest_distance_across_A": 2.19, "interface_dipole_eV": 1.01}, "standard_errors": {}, "definitions": {"electron_barrier_eV": "The substrate's conduction edge less the Fermi level.", "hole_barrier_eV": "The Fermi level less the substrate's valence edge.", "work_of_separation_J_per_m2": "The energy to part the interface into two relaxed slabs, with the film still strained.", "shortest_distance_across_A": "The shortest distance between an atom of the substrate and one of the film.", "interface_dipole_eV": "How far joining raises the film's levels against the substrate's, from where a common vacuum level puts them."}, "search": ["the learned potential PET-MAD, with D3's dispersion, relaxed 32 placings, and has a work of separation of 0.84 J/m² for this one", "YNbO₄ ends, before relaxing and in one cell of its face, in O₂, YNb at 1.0 Å, O₂ at 2.0 Å, O₂ at 2.7 Å", "Pt₂B ends, before relaxing and in one cell of its face, in Pt, B at 1.4 Å, Pt at 2.8 Å"], "other_endings": [], "bonding": "shortest distance across 2.19 Å (Pt–O, the film's atom first); contacts within 1.17 times their covalent radii and 0.7 Å of both atoms' shortest: Pt–O 5.0 per nm² at 2.19–2.26 Å, Pt–Y 7.5 per nm² at 3.24–3.70 Å", "structure": {"cell_A": [[5.073, 0.0, 0.0], [1.204, 15.81, 0.0], [0.0, 0.0, 50.4]], "symbols": "O O Y Nb O O O O Nb Y O O O O Y Nb O O O O Nb Y O O O O Y Nb O O O O Nb Y O O O O Y Nb O O O O Nb Y O O O O Y Nb O O O O Nb Y O O O O Y Nb O O O O Nb Y O O O O Y Nb O O O O Nb Y O O O O Y Nb O O O O Nb Y O O O O Y Nb O O O O Nb Y O O O O Y Nb O O O O Nb Y O O O O Y Nb O O O O Nb Y O O O O Y Nb O O O O Nb Y O O Pt B Pt Pt B Pt Pt B Pt Pt B Pt Pt B Pt Pt B Pt Pt B Pt Pt B Pt Pt B Pt Pt B Pt Pt B Pt Pt B Pt Pt B Pt Pt B Pt Pt B Pt Pt B Pt Pt B Pt Pt B Pt Pt B Pt Pt B Pt Pt B Pt Pt B Pt Pt B Pt Pt B Pt Pt B Pt Pt B Pt Pt B Pt Pt B Pt Pt B Pt Pt B Pt Pt B Pt Pt B Pt Pt B Pt", "substrate_atoms": 144, "positions_from_the_learned_potential_A": [[5.23, 4.18, 7.04], [2.79, 1.1, 7.04], [1.47, 2.64, 8.03], [4.21, 5.27, 8.09], [2.98, 4.0, 8.91], [5.03, 1.26, 8.92], [2.44, 1.31, 9.73], [0.5, 3.96, 9.73], [1.27, 0.0, 10.5], [4.01, 2.64, 10.75], [5.13, 0.84, 11.63], [2.88, 4.43, 11.62], [2.66, 1.79, 12.51], [0.27, 3.48, 12.51], [4.21, 5.27, 13.41], [1.47, 2.64, 13.65], [0.31, 1.34, 14.47], [2.63, 3.93, 14.47], [5.17, 3.93, 15.16], [2.84, 1.34, 15.16], [4.01, 2.64, 15.98], [1.27, 0.0, 16.22], [2.81, 3.48, 17.12], [5.2, 1.79, 17.12], [5.4, 4.43, 17.97], [2.61, 0.84, 17.97], [1.47, 2.64, 18.87], [4.21, 5.27, 19.11], [3.05, 3.97, 19.93], [4.97, 1.3, 19.93], [2.43, 1.3, 20.63], [0.51, 3.97, 20.63], [1.27, 0.0, 21.45], [4.01, 2.64, 21.69], [0.07, 0.84, 22.59], [2.86, 4.43, 22.59], [2.67, 1.78, 23.49], [5.33, 3.48, 23.47], [4.19, 5.27, 24.3], [1.45, 2.62, 24.58], [0.25, 1.37, 25.43], [2.65, 3.89, 25.39], [5.18, 3.98, 26.15], [2.78, 1.31, 26.19], [3.97, 2.66, 26.87], [2.49, 15.81, 27.22], [2.84, 3.62, 28.0], [5.1, 1.75, 28.03], [5.63, 9.45, 7.04], [3.19, 6.37, 7.04], [1.87, 7.91, 8.03], [4.61, 10.54, 8.09], [3.39, 9.27, 8.91], [5.43, 6.53, 8.92], [2.84, 6.58, 9.73], [0.9, 9.23, 9.73], [1.67, 5.27, 10.5], [4.41, 7.91, 10.75], [5.54, 6.11, 11.63], [3.28, 9.7, 11.62], [3.06, 7.06, 12.51], [0.68, 8.75, 12.51], [4.61, 10.54, 13.41], [1.87, 7.9, 13.65], [0.71, 6.61, 14.47], [3.03, 9.2, 14.47], [5.57, 9.2, 15.16], [3.25, 6.61, 15.16], [4.41, 7.9, 15.98], [1.67, 5.27, 16.22], [3.21, 8.75, 17.12], [5.6, 7.06, 17.12], [5.8, 9.7, 17.97], [3.01, 6.11, 17.97], [1.87, 7.9, 18.87], [4.61, 10.54, 19.11], [3.45, 9.24, 19.93], [5.37, 6.57, 19.93], [2.83, 6.57, 20.63], [0.91, 9.24, 20.63], [1.67, 5.27, 21.45], [4.41, 7.9, 21.69], [0.48, 6.11, 22.59], [3.27, 9.7, 22.59], [3.06, 7.05, 23.44], [5.73, 8.76, 23.47], [4.62, 10.54, 24.31], [1.87, 7.9, 24.56], [0.64, 6.65, 25.37], [3.07, 9.18, 25.36], [5.61, 9.22, 26.19], [3.15, 6.58, 26.09], [4.38, 7.87, 26.84], [1.63, 5.29, 27.11], [3.24, 8.78, 27.96], [5.35, 6.82, 28.0], [6.03, 14.72, 7.04], [3.59, 11.64, 7.04], [2.27, 13.18, 8.03], [3.8, 0.0, 8.09], [3.79, 14.54, 8.91], [5.83, 11.8, 8.92], [3.24, 11.85, 9.73], [1.3, 14.5, 9.73], [2.07, 10.54, 10.5], [4.81, 13.18, 10.75], [5.94, 11.38, 11.63], [3.68, 14.97, 11.62], [3.47, 12.33, 12.51], [1.08, 14.02, 12.51], [5.01, 15.81, 13.41], [2.27, 13.17, 13.65], [1.11, 11.88, 14.47], [3.43, 14.47, 14.47], [5.97, 14.47, 15.16], [3.65, 11.88, 15.16], [4.81, 13.17, 15.98], [2.07, 10.54, 16.22], [3.61, 14.02, 17.12], [6.0, 12.33, 17.12], [6.2, 14.97, 17.97], [3.41, 11.38, 17.97], [2.27, 13.17, 18.87], [5.01, 15.81, 19.11], [3.85, 14.51, 19.93], [5.77, 11.84, 19.93], [3.23, 11.84, 20.63], [1.31, 14.51, 20.63], [2.07, 10.54, 21.45], [4.81, 13.17, 21.69], [0.88, 11.38, 22.59], [3.67, 14.97, 22.59], [3.49, 12.34, 23.49], [1.08, 14.03, 23.48], [5.02, 15.81, 24.33], [2.29, 13.2, 24.59], [1.1, 11.91, 25.39], [3.51, 14.43, 25.44], [6.07, 14.5, 26.16], [3.65, 11.83, 26.19], [4.88, 13.16, 26.87], [2.11, 10.51, 27.14], [3.83, 14.14, 28.05], [0.97, 12.25, 27.99], [4.8, 5.08, 43.36], [3.82, 6.44, 42.01], [4.78, 5.05, 40.55], [3.79, 6.33, 38.17], [4.76, 4.97, 36.77], [3.79, 6.34, 35.37], [4.8, 5.11, 33.03], [3.88, 6.45, 31.57], [4.9, 5.02, 30.22], [2.14, 6.51, 43.36], [1.16, 7.87, 42.01], [2.12, 6.49, 40.55], [1.13, 7.77, 38.17], [2.11, 6.4, 36.77], [1.13, 7.77, 35.37], [2.14, 6.54, 33.02], [1.19, 7.88, 31.54], [2.24, 6.48, 30.23], [1.9, 9.39, 43.36], [0.92, 10.75, 42.01], [1.88, 9.36, 40.55], [0.89, 10.65, 38.17], [1.86, 9.28, 36.77], [0.89, 10.65, 35.37], [1.92, 9.36, 33.0], [0.87, 10.72, 31.57], [1.83, 9.48, 30.2], [4.56, 7.95, 43.36], [3.58, 9.31, 42.01], [4.54, 7.92, 40.55], [3.55, 9.21, 38.17], [4.52, 7.84, 36.77], [3.55, 9.21, 35.37], [4.57, 7.95, 33.02], [3.59, 9.35, 31.54], [4.57, 8.01, 30.25], [1.66, 12.26, 43.36], [5.75, 13.62, 42.01], [1.64, 12.23, 40.55], [5.72, 13.52, 38.17], [1.62, 12.15, 36.77], [5.72, 13.52, 35.37], [1.6, 12.24, 32.96], [5.7, 13.64, 31.6], [1.62, 12.26, 30.16], [4.31, 10.82, 43.36], [3.33, 12.18, 42.01], [4.3, 10.8, 40.55], [3.31, 12.08, 38.17], [4.28, 10.72, 36.77], [3.3, 12.09, 35.37], [4.29, 10.8, 33.01], [3.28, 12.19, 31.55], [4.23, 10.89, 30.2], [1.41, 15.14, 43.36], [4.3, 0.69, 42.01], [1.4, 15.11, 40.55], [4.27, 0.59, 38.17], [1.38, 15.03, 36.77], [4.27, 0.59, 35.37], [1.36, 15.12, 33.05], [4.28, 0.68, 31.63], [1.4, 15.13, 30.27], [4.07, 13.7, 43.36], [3.09, 15.06, 42.01], [4.05, 13.67, 40.55], [3.06, 14.96, 38.17], [4.04, 13.59, 36.77], [3.06, 14.96, 35.37], [4.0, 13.69, 32.94], [3.04, 15.13, 31.65], [4.0, 13.77, 30.17], [5.04, 2.2, 43.36], [4.06, 3.56, 42.01], [5.02, 2.17, 40.55], [4.03, 3.46, 38.17], [5.01, 2.09, 36.77], [4.03, 3.46, 35.37], [5.04, 2.22, 32.95], [4.13, 3.61, 31.57], [5.07, 2.13, 30.18], [2.62, 0.76, 43.36], [1.65, 2.12, 42.01], [2.61, 0.74, 40.55], [1.62, 2.02, 38.17], [2.59, 0.66, 36.77], [1.61, 2.02, 35.37], [2.61, 0.78, 33.06], [1.67, 2.16, 31.59], [2.59, 0.77, 30.27], [2.38, 3.64, 43.36], [1.4, 5.0, 42.01], [2.37, 3.61, 40.55], [1.37, 4.9, 38.17], [2.35, 3.53, 36.77], [1.37, 4.9, 35.37], [2.4, 3.68, 32.94], [1.44, 5.05, 31.58], [2.44, 3.63, 30.15]], "relaxed_positions_A": [[5.23, 4.18, 7.04], [2.79, 1.1, 7.04], [1.47, 2.64, 8.03], [4.21, 5.27, 8.09], [2.98, 4.0, 8.91], [5.03, 1.26, 8.92], [2.44, 1.31, 9.73], [0.5, 3.96, 9.73], [1.27, 0.0, 10.5], [4.01, 2.64, 10.75], [5.13, 0.84, 11.63], [2.88, 4.43, 11.62], [2.66, 1.79, 12.51], [0.27, 3.48, 12.51], [4.21, 5.27, 13.41], [1.47, 2.64, 13.65], [0.31, 1.34, 14.47], [2.63, 3.93, 14.47], [5.17, 3.93, 15.16], [2.84, 1.34, 15.16], [4.01, 2.64, 15.98], [1.27, 0.0, 16.22], [2.81, 3.48, 17.12], [5.2, 1.79, 17.12], [5.4, 4.43, 17.97], [2.61, 0.84, 17.97], [1.47, 2.64, 18.87], [4.21, 5.27, 19.11], [3.05, 3.97, 19.93], [4.97, 1.3, 19.93], [2.43, 1.3, 20.63], [0.51, 3.97, 20.63], [1.27, 0.0, 21.45], [4.01, 2.64, 21.69], [0.07, 0.84, 22.59], [2.86, 4.43, 22.59], [2.66, 1.77, 23.46], [5.34, 3.48, 23.44], [4.19, 5.27, 24.33], [1.45, 2.62, 24.58], [0.26, 1.38, 25.41], [2.64, 3.9, 25.38], [5.18, 3.98, 26.13], [2.78, 1.3, 26.17], [3.97, 2.66, 26.87], [2.49, 15.81, 27.26], [2.83, 3.61, 27.99], [5.11, 1.78, 28.02], [5.63, 9.45, 7.04], [3.19, 6.37, 7.04], [1.87, 7.91, 8.03], [4.61, 10.54, 8.09], [3.39, 9.27, 8.91], [5.43, 6.53, 8.92], [2.84, 6.58, 9.73], [0.9, 9.23, 9.73], [1.67, 5.27, 10.5], [4.41, 7.91, 10.75], [5.54, 6.11, 11.63], [3.28, 9.7, 11.62], [3.06, 7.06, 12.51], [0.68, 8.75, 12.51], [4.61, 10.54, 13.41], [1.87, 7.9, 13.65], [0.71, 6.61, 14.47], [3.03, 9.2, 14.47], [5.57, 9.2, 15.16], [3.25, 6.61, 15.16], [4.41, 7.9, 15.98], [1.67, 5.27, 16.22], [3.21, 8.75, 17.12], [5.6, 7.06, 17.12], [5.8, 9.7, 17.97], [3.01, 6.11, 17.97], [1.87, 7.9, 18.87], [4.61, 10.54, 19.11], [3.45, 9.24, 19.93], [5.37, 6.57, 19.93], [2.83, 6.57, 20.63], [0.91, 9.24, 20.63], [1.67, 5.27, 21.45], [4.41, 7.9, 21.69], [0.48, 6.11, 22.59], [3.27, 9.7, 22.59], [3.06, 7.05, 23.42], [5.75, 8.76, 23.43], [4.63, 10.54, 24.34], [1.87, 7.9, 24.55], [0.65, 6.64, 25.35], [3.08, 9.18, 25.34], [5.65, 9.21, 26.13], [3.15, 6.59, 26.07], [4.4, 7.89, 26.82], [1.64, 5.3, 27.14], [3.32, 8.81, 27.96], [5.38, 6.87, 27.98], [6.03, 14.72, 7.04], [3.59, 11.64, 7.04], [2.27, 13.18, 8.03], [3.8, 0.0, 8.09], [3.79, 14.54, 8.91], [5.83, 11.8, 8.92], [3.24, 11.85, 9.73], [1.3, 14.5, 9.73], [2.07, 10.54, 10.5], [4.81, 13.18, 10.75], [5.94, 11.38, 11.63], [3.68, 14.97, 11.62], [3.47, 12.33, 12.51], [1.08, 14.02, 12.51], [5.01, 15.81, 13.41], [2.27, 13.17, 13.65], [1.11, 11.88, 14.47], [3.43, 14.47, 14.47], [5.97, 14.47, 15.16], [3.65, 11.88, 15.16], [4.81, 13.17, 15.98], [2.07, 10.54, 16.22], [3.61, 14.02, 17.12], [6.0, 12.33, 17.12], [6.2, 14.97, 17.97], [3.41, 11.38, 17.97], [2.27, 13.17, 18.87], [5.01, 15.81, 19.11], [3.85, 14.51, 19.93], [5.77, 11.84, 19.93], [3.23, 11.84, 20.63], [1.31, 14.51, 20.63], [2.07, 10.54, 21.45], [4.81, 13.17, 21.69], [0.88, 11.38, 22.59], [3.67, 14.97, 22.59], [3.49, 12.33, 23.46], [1.09, 14.04, 23.46], [5.02, 15.81, 24.36], [2.3, 13.2, 24.58], [1.12, 11.91, 25.37], [3.51, 14.43, 25.42], [6.08, 14.51, 26.14], [3.66, 11.83, 26.16], [4.89, 13.16, 26.87], [2.12, 10.5, 27.15], [3.81, 14.1, 28.04], [1.0, 12.27, 27.98], [4.73, 5.05, 43.39], [3.75, 6.41, 42.04], [4.71, 5.03, 40.58], [3.72, 6.31, 38.2], [4.69, 4.95, 36.8], [3.72, 6.32, 35.4], [4.78, 5.13, 33.04], [3.86, 6.44, 31.6], [4.91, 5.0, 30.22], [2.07, 6.49, 43.39], [1.09, 7.85, 42.04], [2.05, 6.46, 40.58], [1.06, 7.75, 38.2], [2.03, 6.38, 36.8], [1.06, 7.75, 35.4], [2.11, 6.55, 33.03], [1.18, 7.87, 31.53], [2.24, 6.45, 30.25], [1.83, 9.37, 43.39], [0.85, 10.73, 42.04], [1.81, 9.34, 40.58], [0.82, 10.62, 38.2], [1.79, 9.26, 36.8], [0.82, 10.63, 35.4], [1.91, 9.35, 33.01], [0.81, 10.74, 31.6], [1.74, 9.52, 30.22], [4.48, 7.93, 43.39], [3.51, 9.29, 42.04], [4.47, 7.9, 40.58], [3.48, 9.19, 38.2], [4.45, 7.82, 36.8], [3.47, 9.19, 35.4], [4.56, 7.95, 33.04], [3.53, 9.33, 31.54], [4.53, 8.0, 30.26], [1.58, 12.24, 43.39], [5.68, 13.6, 42.04], [1.57, 12.21, 40.58], [5.65, 13.5, 38.2], [1.55, 12.13, 36.8], [5.65, 13.5, 35.4], [1.56, 12.23, 32.98], [5.68, 13.66, 31.64], [1.54, 12.31, 30.17], [4.24, 10.8, 43.39], [3.26, 12.16, 42.04], [4.23, 10.78, 40.58], [3.23, 12.06, 38.2], [4.21, 10.7, 36.8], [3.23, 12.06, 35.4], [4.26, 10.77, 33.04], [3.22, 12.21, 31.58], [4.14, 10.92, 30.22], [1.34, 15.11, 43.39], [4.23, 0.67, 42.04], [1.33, 15.09, 40.58], [4.2, 0.56, 38.2], [1.31, 15.01, 36.8], [4.2, 0.57, 35.4], [1.33, 15.14, 33.07], [4.26, 0.69, 31.66], [1.37, 15.14, 30.28], [4.0, 13.68, 43.39], [3.02, 15.04, 42.04], [3.98, 13.65, 40.58], [2.99, 14.94, 38.2], [3.96, 13.57, 36.8], [2.99, 14.94, 35.4], [3.98, 13.67, 32.97], [3.01, 15.12, 31.69], [3.98, 13.78, 30.2], [4.97, 2.18, 43.39], [3.99, 3.54, 42.04], [4.95, 2.15, 40.58], [3.96, 3.44, 38.2], [4.93, 2.07, 36.8], [3.96, 3.44, 35.4], [5.05, 2.25, 32.97], [4.13, 3.59, 31.58], [5.05, 2.12, 30.19], [2.55, 0.74, 43.39], [1.57, 2.1, 42.04], [2.54, 0.71, 40.58], [1.55, 2.0, 38.2], [2.52, 0.63, 36.8], [1.54, 2.0, 35.4], [2.59, 0.79, 33.07], [1.67, 2.15, 31.62], [2.57, 0.77, 30.28], [2.31, 3.62, 43.39], [1.33, 4.98, 42.04], [2.29, 3.59, 40.58], [1.3, 4.88, 38.2], [2.28, 3.51, 36.8], [1.3, 4.88, 35.4], [2.41, 3.69, 32.96], [1.43, 5.02, 31.62], [2.44, 3.6, 30.16]], "largest_force_eV_per_A": 0.066}, "run_times": ["structure search with the learned potential PET-MAD and D3 (243 atoms): 458 s on 16 vCPUs (AMD EPYC).", "r²SCAN+rVV10 potentials and edges of a bulk crystal in our DFT code (12 atoms): 5 s on 16 vCPUs (AMD EPYC).", "HSE06 band edges of a bulk crystal in our DFT code (12 atoms): 24 s on 16 vCPUs (Intel Xeon).", "r²SCAN+rVV10 relaxation of a slab in our DFT code, 3 runs (99 to 243 atoms): 105 to 2,361 s each on 16 vCPUs (AMD EPYC, Intel Xeon).", "r²SCAN+rVV10 single point of a slab in our DFT code (243 atoms): 286 s on 60 vCPUs (Intel Xeon).", "r²SCAN+rVV10 single point of a slab in our DFT code, 2 runs (99 to 144 atoms): 64 to 120 s each on 16 vCPUs (AMD EPYC, Intel Xeon)."]}